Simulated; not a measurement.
{"formula": "HfZr3Ag2", "space_group": "P4mm", "property": "Bader charges", "method": {"name": "r²SCAN, with Bader's analysis of the density", "program": "our DFT code", "known_error": "In our tests on over 100 crystals, our DFT code's and VASP's mean charges of an element differed by 0.01 e in the median, and by about 0.3 e at most, in perchlorates, where our DFT code's match a calculation with all the electrons."}, "notes": ["A Bader charge is not an oxidation state: in a salt it's usually smaller, and in an alloy it also counts how the atoms share the space.", "Our own script averages the atoms' charges, and gives any maximum of the density on a bond between two like atoms of a non-metal or metalloid to those atoms.", "Electrons between the atoms, as in an electride, count as an atom's unless the density has a maximum there.", "The values leave out spin–orbit coupling."], "caution": "Some of these results are doubtful; see the notes after them.", "structure": {"cell": {"a": 3.251, "c": 11.978}, "sites": [["Hf", "1a", 0, 0, 0], ["Zr", "1a", 0, 0, 0.3237], ["Zr", "1b", 0.5, 0.5, 0.4997], ["Zr", "1b", 0.5, 0.5, 0.8285], ["Ag", "1a", 0, 0, 0.6635], ["Ag", "1b", 0.5, 0.5, 0.1566]], "relaxed_in": "r²SCAN", "starting_structure": "a guess, made by putting other elements into another crystal's structure, and relaxing or resizing it with learned potentials"}, "values": {"mean_charges_e": {"Hf": null, "Zr": null, "Ag": -1.2}, "mean_basin_volumes_Å3": {"Hf": 19.6, "Zr": 18.8, "Ag": 24.0}, "electrons_outside_the_atoms_per_formula_unit": null}, "ground_state": {"method": "r²SCAN", "program": "our DFT code", "energy_above_hull_meV_per_atom": 0, "magnetic_order": "none"}, "notes_on_the_results": {"notes": ["The density has maxima away from the nuclei, whose 0.57 electrons per formula unit belong to no atom.", "Some are so faint that a small change of the density could remove them. Hf has +0.60 e with them and about +0.47 without and Zr has +0.79 e with them and about +0.64 without, so these charges are not settled.", "The basins leave out 2% of the cell, where the density is under 0.001 electrons per bohr³ or belongs to no atom."]}, "run_times": {"this_property": ["Our DFT code, r²SCAN single point with Bader charges (6 atoms, 726 k-points): 38 s on 4 vCPUs (AMD EPYC)."]}}